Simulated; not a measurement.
{"material": "P6₃/m Nb₃S₄(10-10) on Pa-3 PtP₂(110)", "family": "metals on semiconductors and insulators", "design": {"substrate": "PtP2", "film": "Nb3S4", "fit": 1}, "method": "One abrupt interface between two stoichiometric slabs in vacuum, at 0 K, with the film strained to the substrate. Each crystal was relaxed beforehand in r²SCAN+rVV10 in VASP. The learned potential PET-MAD ranked its faces and endings, and with D3 chose the arrangement, and but for a ferromagnet set the film's thinning and inner displacements and each slab's far face, which DFT holds as they are. r²SCAN+rVV10 in our DFT code (PAW, 480 eV, dipole correction) relaxed up to 6 Å on each side of the interface, and the same atoms of each slab alone, for up to three pairs of endings. The values are those of the pair with the highest work of separation less what its two cuts cost in the potential. Band edges are those of the unstrained bulk crystals in HSE06, plus any spin–orbit shift from r²SCAN in VASP, lined up by the atoms' potentials in each slab's middle, and followed to the interface along any field there.", "check_against_measurements": {"summary": "The barriers were compared with published measurements on 249 pairs, whatever face was measured and with a pair's two barriers related by its measured gap, and were 0.45 eV off for electrons and 0.53 for holes (root mean square), with the largest misses on wide gaps. Their differences between two substrates under one metal beat predicting none, though for electrons only narrowly without the gaps of over 5 eV, but those between two metals on one substrate didn't: they were 0.44 eV off against 0.38, though 70% of those measured at 0.2 eV or more had the right sign. The works were compared with those of 62 pairs, mostly from liquid drops on ceramics or glass and then raised by 28% (the median by which the solid metals' calculated surface energies exceed their liquids' measured surface tensions), and were 0.76 J/m² too high on average, most of all on nitrides, SiC and diamond, and their differences were worse than predicting none (1.04 against 0.54 J/m²). The dipole is unchecked. Where two metals' barriers were calculated to differ by 0.65 eV or more, the measured difference was typically a third of that, so a ranking of metals is the calculation's, and may not hold in real contacts. The 25 electron barriers that were calculated at 0.6 eV or less, with 1.5 eV or more for holes, were 0.5 eV too low on average. About a fifth of the library was added after this comparison: most of its magnets, ordered alloys and semimetals, every crystal of over 24 atoms, and those with Pr, Nd or a noble gas. Eleven electron barriers with those metals, seven of them Cr's, were then 0.77 eV off, or 0.43 without Cr on BN, which was 2.2 eV too low. Three more were stopped unfinished.", "properties": {"electron barrier": {"bar": "missed, with an error in a change of substrate of 0.63 eV, against a bar of 0.40 and 1.31 for predicting no change", "least_change_taken_as_resolved": "0.65 eV"}, "hole barrier": {"bar": "missed, with an error in a change of substrate of 0.80 eV, against a bar of 0.40 and 1.71 for predicting no change", "least_change_taken_as_resolved": "0.8 eV"}}, "failed": {"a barrier's change between two metals on one substrate": "an error of 0.44 eV, against a bar of 0.40 and 0.38 for predicting no change", "work of separation": "an error in a change of 1.04 J/m², against a bar of 0.45 and 0.54 for predicting no change"}}, "known_limit": "An outer plane is only partly filled on PtP₂(110) (which keeps P of a plane of P₂). Such a face's bare levels may be far from a real surface's, and so may the line-up where the crystals hardly bond. Against measurements of liquid metals on crystals with a gap, this method's works of separation did worse than predicting no change. They are those of ideal, clean faces, and can be many times the measured ones, above all on diamond, SiC and nitrides. Where a line on other endings gives only their values, their warnings weren't printed. Such an ending may have a field, charge in its bands, next to no gap or rearranged atoms, as about half of those in a test of junctions did.", "warnings": ["Nothing tests whether the two crystals would react, or whether this interface could be grown. Other faces, endings or oxygen contents can give very different values."], "caution": "Some of these results are doubtful; see the notes after them.", "substrate": {"formula": "PtP2", "space_group": "Pa-3", "lattice_lengths_A": [5.713, 5.713, 5.713], "face": "(110)", "cells_in_the_ending": 1, "outer_planes_before_relaxing": "P, Pt₂P₂ at 0.9 Å, P₂ at 1.9 Å, Pt₂P₂ at 2.9 Å", "hse06_gap_eV": 1.76, "spin_orbit_coupling_included": true, "bare_ionisation_energy_eV": 5.84, "bare_electron_affinity_eV": 4.08}, "film": {"formula": "Nb3S4", "space_group": "P6_3/m", "lattice_lengths_A": [9.586, 9.586, 3.385], "face": "(10-10)", "cells_in_the_ending": 1, "outer_planes_before_relaxing": "Nb, S at 0.5 Å, S at 1.4 Å, Nb at 1.9 Å", "bare_work_function_eV": 3.57}, "fit": "3 cells of Nb₃S₄(10-10) on 2 of PtP₂(110), with [1-21-3] along [1-11], in 92.3 Å² and 216 atoms; the film is strained by −2.5% and −2.7% in the plane and +2.3% along its normal", "values": {"electron_barrier_eV": 0.94, "hole_barrier_eV": 0.82, "work_of_separation_J_per_m2": 1.53, "shortest_distance_across_A": 2.16, "interface_dipole_eV": -1.45}, "standard_errors": {}, "definitions": {"electron_barrier_eV": "The substrate's conduction edge less the Fermi level.", "hole_barrier_eV": "The Fermi level less the substrate's valence edge.", "work_of_separation_J_per_m2": "The energy to part the interface into two relaxed slabs, with the film still strained.", "shortest_distance_across_A": "The shortest distance between an atom of the substrate and one of the film.", "interface_dipole_eV": "How far joining raises the film's levels against the substrate's, from where a common vacuum level puts them."}, "search": ["the learned potential PET-MAD, with D3's dispersion, relaxed 64 placings of 2 pairs of endings, and has a work of separation of 1.83 J/m² for this one", "PtP₂ ends, before relaxing and in one cell of its face, in P, Pt₂P₂ at 0.9 Å, P₂ at 1.9 Å, Pt₂P₂ at 2.9 Å", "Nb₃S₄ ends, before relaxing and in one cell of its face, in Nb, S at 0.5 Å, S at 1.4 Å, Nb at 1.9 Å"], "other_endings": ["in the same DFT with Nb₃S₄ ending in S, S₂ at 0.4 Å, Nb at 0.7 Å, Nb₂ at 1.8 Å, which ranks 0.74 J/m² behind: electron barrier 0.78 eV, hole barrier 0.98 eV, dipole +0.30 eV and work of separation 0.80 J/m²"], "bonding": "shortest distance across 2.16 Å (S–P, the film's atom first); contacts within 1.17 times their covalent radii and 0.7 Å of both atoms' shortest: S–P 1.1 per nm² at 2.16 Å, Nb–P 7.6 per nm² at 2.47–3.15 Å, Nb–Pt 3.2 per nm² at 2.90–3.17 Å", "structure": {"cell_A": [[5.713, 8.079, 0.0], [-5.713, 8.079, 0.0], [0.0, 0.0, 51.84]], "symbols": "P Pt Pt P P P P Pt Pt P P P P Pt Pt P P P P Pt Pt P P P P Pt Pt P P P P Pt Pt P P P P Pt Pt P P P P Pt Pt P P P P Pt Pt P P P P Pt Pt P P P P Pt Pt P P P P Pt Pt P P P P Pt Pt P P P P Pt Pt P P P P Pt Pt P P P P Pt Pt P P P P Pt Pt P P P P Pt Pt P P P P Pt Pt P P P P Pt Pt P P P P Pt Pt P P P P Pt Pt P P P S S S Nb Nb Nb Nb S S S Nb S S Nb S S S Nb Nb Nb Nb S S S Nb S S Nb S S S Nb Nb Nb Nb S S S Nb S S Nb S S S Nb Nb Nb Nb S S S Nb S S Nb S S S Nb Nb Nb Nb S S S Nb S S Nb S S S Nb Nb Nb Nb S S S Nb S S Nb", "substrate_atoms": 132, "positions_from_the_learned_potential_A": [[-2.16, 8.99, 6.67], [0.05, 3.97, 7.67], [-0.11, 0.21, 7.64], [2.21, 4.77, 7.38], [-2.12, 11.1, 7.61], [-3.52, 8.16, 8.28], [-0.63, 14.19, 8.45], [-2.87, 10.09, 9.65], [2.87, 6.04, 9.4], [-0.65, 9.24, 9.62], [0.66, 2.87, 9.55], [0.62, 6.07, 10.29], [-2.23, 12.15, 10.64], [-0.0, 16.13, 11.54], [-0.0, 4.06, 11.52], [-3.5, 8.92, 11.58], [3.48, 7.16, 11.5], [2.23, 4.04, 12.42], [-0.63, 10.1, 12.66], [2.86, 6.06, 13.55], [-2.86, 10.1, 13.55], [-0.63, 13.25, 13.55], [0.63, 6.95, 13.55], [0.63, 2.02, 14.44], [-2.23, 8.08, 14.68], [0.0, 4.04, 15.57], [0.0, 0.0, 15.57], [2.23, 4.93, 15.57], [-2.23, 11.23, 15.57], [-3.48, 8.08, 16.46], [-0.63, 14.14, 16.7], [-2.86, 10.1, 17.59], [2.86, 6.06, 17.59], [-0.63, 9.21, 17.59], [0.63, 2.91, 17.59], [0.63, 6.06, 18.48], [-2.23, 12.12, 18.72], [0.0, 0.0, 19.61], [0.0, 4.04, 19.61], [-3.48, 8.97, 19.61], [3.48, 7.19, 19.61], [2.23, 4.04, 20.5], [-0.63, 10.1, 20.74], [2.86, 6.06, 21.63], [-2.86, 10.1, 21.63], [-0.63, 13.25, 21.63], [0.63, 6.95, 21.63], [0.63, 2.02, 22.52], [-2.23, 8.08, 22.76], [0.01, 4.05, 23.61], [-5.71, 8.07, 23.66], [2.24, 4.94, 23.67], [-2.22, 11.24, 23.64], [-3.48, 8.06, 24.55], [-0.6, 14.15, 24.87], [-2.83, 10.1, 25.62], [2.86, 6.11, 25.73], [-0.63, 9.18, 25.72], [0.63, 2.88, 25.54], [0.64, 6.04, 26.54], [-2.12, 12.16, 26.81], [0.02, 0.1, 27.63], [-0.03, 4.01, 27.49], [-3.62, 9.25, 27.75], [3.55, 7.38, 27.89], [2.02, 3.4, 28.19], [3.56, 8.99, 6.67], [0.05, 12.05, 7.67], [-0.11, 8.29, 7.64], [2.21, 12.85, 7.38], [-2.12, 3.02, 7.61], [2.2, 8.16, 8.28], [-0.63, 6.11, 8.45], [2.84, 10.09, 9.65], [-2.84, 6.04, 9.4], [-0.65, 1.16, 9.62], [0.66, 10.95, 9.55], [0.62, 14.15, 10.29], [-2.23, 4.07, 10.64], [-0.0, 8.06, 11.54], [-0.0, 12.14, 11.52], [2.22, 8.92, 11.58], [-2.24, 7.16, 11.5], [2.23, 12.12, 12.42], [-0.63, 2.02, 12.66], [-2.86, 6.06, 13.55], [2.86, 10.1, 13.55], [-0.63, 5.17, 13.55], [0.63, 15.03, 13.55], [0.63, 10.1, 14.44], [3.48, 8.08, 14.68], [-0.0, 12.12, 15.57], [0.0, 8.08, 15.57], [2.23, 13.01, 15.57], [3.48, 11.23, 15.57], [2.23, 8.08, 16.46], [-0.63, 6.06, 16.7], [2.86, 10.1, 17.59], [-2.86, 6.06, 17.59], [-0.63, 1.13, 17.59], [0.63, 10.99, 17.59], [0.63, 14.14, 18.48], [-2.23, 4.04, 18.72], [0.0, 8.08, 19.61], [-0.0, 12.12, 19.61], [2.23, 8.97, 19.61], [-2.23, 7.19, 19.61], [2.23, 12.12, 20.5], [-0.63, 2.02, 20.74], [-2.86, 6.06, 21.63], [2.86, 10.1, 21.63], [-0.63, 5.17, 21.63], [0.63, 15.03, 21.63], [0.63, 10.1, 22.52], [3.48, 8.08, 22.76], [-0.01, 12.12, 23.65], [-0.0, 8.07, 23.65], [2.22, 13.02, 23.65], [-2.22, 3.17, 23.61], [2.23, 8.06, 24.53], [-0.64, 6.06, 24.77], [2.86, 10.09, 25.56], [-2.88, 6.04, 25.69], [-0.65, 1.14, 25.67], [0.64, 10.92, 25.59], [0.65, 14.16, 26.7], [-2.25, 4.01, 26.85], [0.01, 8.0, 27.6], [0.08, 12.02, 27.54], [2.16, 9.11, 27.65], [-2.06, 6.82, 27.79], [2.11, 11.39, 28.49], [2.18, 11.68, 45.17], [-2.12, 6.62, 44.95], [0.71, 8.63, 44.65], [0.25, 6.28, 44.24], [0.71, 12.66, 43.51], [-2.19, 4.56, 43.36], [0.13, 8.21, 42.21], [-0.39, 5.83, 41.98], [2.63, 7.96, 41.91], [-3.66, 5.53, 41.66], [0.37, 12.43, 40.06], [0.27, 8.31, 39.64], [2.22, 11.7, 38.62], [2.12, 7.59, 38.19], [0.39, 6.36, 36.68], [-0.2, 12.02, 36.33], [-2.92, 6.03, 36.16], [2.3, 11.75, 35.96], [-1.09, 7.32, 34.99], [1.7, 7.29, 34.77], [-3.61, 5.55, 33.8], [1.62, 11.27, 33.59], [-1.11, 5.29, 33.44], [0.21, 8.25, 33.08], [-1.49, 6.99, 31.6], [-3.52, 5.64, 31.1], [0.24, 6.34, 30.05], [-1.71, 4.85, 29.65], [4.09, 8.99, 45.17], [-0.22, 3.93, 44.95], [2.61, 5.93, 44.65], [2.16, 3.59, 44.24], [2.61, 9.97, 43.51], [-0.28, 1.86, 43.36], [2.04, 5.52, 42.21], [1.52, 3.13, 41.98], [-1.18, 13.35, 41.91], [-1.76, 2.84, 41.66], [2.28, 9.73, 40.06], [2.18, 5.62, 39.64], [4.12, 9.01, 38.62], [-1.69, 12.98, 38.19], [2.3, 3.66, 36.68], [1.71, 9.32, 36.33], [-1.02, 3.33, 36.16], [4.2, 9.06, 35.96], [0.81, 4.64, 34.99], [-2.12, 12.68, 34.77], [-1.71, 2.86, 33.81], [3.53, 8.57, 33.6], [0.79, 2.62, 33.43], [2.1, 5.57, 33.08], [0.34, 4.39, 31.56], [-1.58, 2.88, 31.15], [2.34, 3.69, 30.29], [0.28, 2.18, 29.77], [0.28, 14.38, 45.17], [-4.03, 9.31, 44.95], [-1.19, 11.32, 44.65], [-1.65, 8.98, 44.24], [4.52, 7.28, 43.51], [-4.09, 7.25, 43.36], [-1.77, 10.91, 42.21], [-2.29, 8.52, 41.98], [0.73, 10.66, 41.91], [-5.57, 8.23, 41.66], [4.18, 7.04, 40.06], [-1.63, 11.01, 39.64], [0.32, 14.39, 38.62], [0.22, 10.28, 38.19], [-1.51, 9.05, 36.68], [3.61, 6.63, 36.33], [-4.83, 8.72, 36.16], [0.4, 14.44, 35.96], [-2.99, 10.02, 34.99], [-0.21, 9.97, 34.77], [-5.51, 8.24, 33.81], [-0.29, 13.96, 33.6], [-3.02, 7.98, 33.45], [-1.69, 10.95, 33.09], [-3.42, 9.69, 31.63], [-5.42, 8.26, 31.14], [-1.52, 9.01, 30.23], [-3.51, 7.69, 29.68]], "relaxed_positions_A": [[-2.16, 8.99, 6.67], [0.05, 3.97, 7.67], [-0.11, 0.21, 7.64], [2.21, 4.77, 7.38], [-2.12, 11.1, 7.61], [-3.52, 8.16, 8.28], [-0.63, 14.19, 8.45], [-2.87, 10.09, 9.65], [2.87, 6.04, 9.4], [-0.65, 9.24, 9.62], [0.66, 2.87, 9.55], [0.62, 6.07, 10.29], [-2.23, 12.15, 10.64], [-0.0, 16.13, 11.54], [-0.0, 4.06, 11.52], [-3.5, 8.92, 11.58], [3.48, 7.16, 11.5], [2.23, 4.04, 12.42], [-0.63, 10.1, 12.66], [2.86, 6.06, 13.55], [-2.86, 10.1, 13.55], [-0.63, 13.25, 13.55], [0.63, 6.95, 13.55], [0.63, 2.02, 14.44], [-2.23, 8.08, 14.68], [0.0, 4.04, 15.57], [0.0, 0.0, 15.57], [2.23, 4.93, 15.57], [-2.23, 11.23, 15.57], [-3.48, 8.08, 16.46], [-0.63, 14.14, 16.7], [-2.86, 10.1, 17.59], [2.86, 6.06, 17.59], [-0.63, 9.21, 17.59], [0.63, 2.91, 17.59], [0.63, 6.06, 18.48], [-2.23, 12.12, 18.72], [0.0, 0.0, 19.61], [0.0, 4.04, 19.61], [-3.48, 8.97, 19.61], [3.48, 7.19, 19.61], [2.23, 4.04, 20.5], [-0.63, 10.1, 20.74], [2.86, 6.06, 21.63], [-2.86, 10.1, 21.63], [-0.63, 13.25, 21.63], [0.63, 6.95, 21.63], [0.63, 2.02, 22.52], [-2.23, 8.08, 22.76], [0.0, 4.04, 23.61], [-5.7, 8.07, 23.67], [2.24, 4.94, 23.67], [-2.23, 11.23, 23.65], [-3.47, 8.05, 24.57], [-0.6, 14.15, 24.88], [-2.86, 10.1, 25.65], [2.85, 6.11, 25.72], [-0.67, 9.18, 25.73], [0.62, 2.92, 25.57], [0.67, 6.03, 26.59], [-2.15, 12.15, 26.82], [-0.02, 0.07, 27.58], [-0.05, 3.99, 27.53], [-3.65, 9.23, 27.81], [3.53, 7.35, 27.87], [2.03, 3.45, 28.25], [3.56, 8.99, 6.67], [0.05, 12.05, 7.67], [-0.11, 8.29, 7.64], [2.21, 12.85, 7.38], [-2.12, 3.02, 7.61], [2.2, 8.16, 8.28], [-0.63, 6.11, 8.45], [2.84, 10.09, 9.65], [-2.84, 6.04, 9.4], [-0.65, 1.16, 9.62], [0.66, 10.95, 9.55], [0.62, 14.15, 10.29], [-2.23, 4.07, 10.64], [-0.0, 8.06, 11.54], [-0.0, 12.14, 11.52], [2.22, 8.92, 11.58], [-2.24, 7.16, 11.5], [2.23, 12.12, 12.42], [-0.63, 2.02, 12.66], [-2.86, 6.06, 13.55], [2.86, 10.1, 13.55], [-0.63, 5.17, 13.55], [0.63, 15.03, 13.55], [0.63, 10.1, 14.44], [3.48, 8.08, 14.68], [0.0, 12.12, 15.57], [0.0, 8.08, 15.57], [2.23, 13.01, 15.57], [3.48, 11.23, 15.57], [2.23, 8.08, 16.46], [-0.63, 6.06, 16.7], [2.86, 10.1, 17.59], [-2.86, 6.06, 17.59], [-0.63, 1.13, 17.59], [0.63, 10.99, 17.59], [0.63, 14.14, 18.48], [-2.23, 4.04, 18.72], [0.0, 8.08, 19.61], [0.0, 12.12, 19.61], [2.23, 8.97, 19.61], [-2.23, 7.19, 19.61], [2.23, 12.12, 20.5], [-0.63, 2.02, 20.74], [-2.86, 6.06, 21.63], [2.86, 10.1, 21.63], [-0.63, 5.17, 21.63], [0.63, 15.03, 21.63], [0.63, 10.1, 22.52], [3.48, 8.08, 22.76], [-0.01, 12.13, 23.66], [-0.0, 8.06, 23.66], [2.22, 13.03, 23.66], [-2.23, 3.17, 23.61], [2.22, 8.06, 24.52], [-0.62, 6.05, 24.8], [2.84, 10.09, 25.57], [-2.86, 6.02, 25.71], [-0.65, 1.16, 25.66], [0.62, 10.92, 25.6], [0.68, 14.15, 26.72], [-2.26, 3.95, 26.81], [0.01, 8.05, 27.61], [0.08, 12.0, 27.54], [2.16, 9.13, 27.65], [-1.97, 6.73, 27.84], [2.15, 11.46, 28.49], [2.26, 11.75, 45.24], [-2.05, 6.69, 45.02], [0.78, 8.7, 44.72], [0.32, 6.35, 44.31], [0.78, 12.73, 43.58], [-2.12, 4.63, 43.43], [0.2, 8.28, 42.28], [-0.32, 5.9, 42.04], [2.71, 8.03, 41.98], [-3.59, 5.6, 41.73], [0.44, 12.49, 40.13], [0.35, 8.38, 39.7], [2.29, 11.77, 38.68], [2.2, 7.66, 38.26], [0.47, 6.42, 36.75], [-0.12, 12.08, 36.4], [-2.85, 6.09, 36.23], [2.37, 11.82, 36.02], [-1.01, 7.4, 35.06], [1.77, 7.36, 34.84], [-3.55, 5.62, 33.88], [1.71, 11.34, 33.65], [-1.05, 5.35, 33.49], [0.29, 8.32, 33.15], [-1.45, 7.11, 31.67], [-3.47, 5.69, 31.22], [0.31, 6.42, 30.13], [-1.7, 4.98, 29.74], [4.16, 9.06, 45.24], [-0.15, 4.0, 45.02], [2.69, 6.0, 44.72], [2.23, 3.66, 44.31], [2.69, 10.04, 43.58], [-0.21, 1.93, 43.43], [2.11, 5.59, 42.28], [1.59, 3.2, 42.04], [-1.1, 13.42, 41.98], [-1.68, 2.91, 41.73], [2.35, 9.8, 40.13], [2.25, 5.69, 39.7], [4.2, 9.08, 38.68], [-1.61, 13.05, 38.26], [2.37, 3.73, 36.75], [1.78, 9.39, 36.4], [-0.95, 3.4, 36.23], [4.28, 9.12, 36.02], [0.89, 4.71, 35.06], [-2.05, 12.74, 34.83], [-1.62, 2.91, 33.89], [3.61, 8.64, 33.65], [0.87, 2.68, 33.49], [2.19, 5.64, 33.14], [0.42, 4.47, 31.6], [-1.48, 2.95, 31.15], [2.46, 3.79, 30.35], [0.43, 2.27, 29.81], [0.35, 14.45, 45.24], [-3.96, 9.38, 45.02], [-1.12, 11.39, 44.72], [-1.58, 9.04, 44.31], [4.59, 7.34, 43.58], [-4.02, 7.32, 43.43], [-1.7, 10.98, 42.28], [-2.22, 8.59, 42.04], [0.8, 10.73, 41.98], [-5.49, 8.3, 41.73], [4.25, 7.11, 40.13], [-1.56, 11.07, 39.7], [0.39, 14.46, 38.68], [0.29, 10.35, 38.26], [-1.44, 9.12, 36.75], [3.69, 6.7, 36.4], [-4.76, 8.79, 36.23], [0.47, 14.51, 36.02], [-2.92, 10.09, 35.06], [-0.12, 10.04, 34.84], [-5.44, 8.31, 33.89], [-0.21, 14.04, 33.66], [-2.95, 8.06, 33.52], [-1.6, 11.02, 33.16], [-3.3, 9.76, 31.68], [-5.33, 8.34, 31.18], [-1.41, 9.1, 30.26], [-3.4, 7.75, 29.77]], "largest_force_eV_per_A": 0.056}, "notes_on_the_results": {"warnings": ["Alone, the slab of PtP₂ has states deep in its gap, as a face that isn't fully reconstructed does. Its bare levels, the dipole and the work may therefore be far from a real surface's."]}, "run_times": ["structure search with the learned potential PET-MAD and D3 (216 atoms): 510 s on 16 vCPUs (AMD EPYC).", "r²SCAN+rVV10 potentials and edges of a bulk crystal in our DFT code (12 atoms): 4 s on 16 vCPUs (AMD EPYC).", "HSE06 band edges of a bulk crystal in our DFT code (12 atoms): 7 s on 16 vCPUs (AMD EPYC).", "r²SCAN+rVV10 relaxation of a slab in our DFT code, 5 runs (84 to 216 atoms): 63 to 1,321 s each on 16 vCPUs (AMD EPYC, Intel Xeon).", "r²SCAN+rVV10 single point of a slab in our DFT code, 2 runs (216 atoms): 356 to 398 s each on 60 vCPUs (AMD EPYC).", "r²SCAN+rVV10 single point of a slab in our DFT code, 3 runs (84 to 132 atoms): 58 to 184 s each on 16 vCPUs (AMD EPYC)."]}